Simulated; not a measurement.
{"material": "I-42m Ag₂BaGeS₄(110) on Fm-3m Ar(110)", "family": "junctions of semiconductors and insulators", "design": {"substrate": "Ar", "film": "Ag2BaGeS4", "fit": 1}, "method": "One abrupt interface between two stoichiometric slabs in vacuum, at 0 K, with the film strained to the substrate. Indices are on the axes of each space group's standard setting. Each crystal was relaxed beforehand in r²SCAN+rVV10 in VASP. The learned potential PET-MAD ranked its faces and endings, and with D3 chose the arrangement, and but for magnetic metals and some other magnets set the film's thinning and inner displacements and each slab's far face, which DFT holds as they are. r²SCAN+rVV10 in our DFT code (PAW, 480 eV, dipole correction) relaxed up to 6 Å on each side of the interface, and the same atoms of each slab alone, for up to three pairs of endings. The values are those of the pair with the highest work of separation less the cost of its two cuts, which is the potential's less what the bare slabs gain in DFT. Band edges are those of the unstrained bulk crystals in HSE06, plus any spin–orbit shift from r²SCAN in VASP, lined up by the atoms' potentials in each slab's middle, and followed to the interface along any field there.", "check_against_measurements": {"summary": "The valence offsets were compared with published measurements on 103 pairs, whatever face was measured, and the conduction offsets on 40, many of them derived from measured gaps. They were 0.91 and 0.93 eV off (root mean square). Half of the valence offsets were within 0.38 eV, but 19 missed by over 1 eV, and the worst by 3.9 eV. Sorted afterwards, those with a face that is said to be made neutral by a partly filled plane, or with a warning of a field, did no better than predicting no change, and those with a gap of over 6 eV were about 1.2 eV off. The work and the dipole are unchecked. About a fifth of the library was added after this comparison: most of its magnets, ordered alloys and semimetals, every crystal of over 24 atoms, and those with Pr, Nd or a noble gas.", "properties": {"valence offset": {"bar": "missed, with a mean error in a change of 0.92 eV, against a bar of 0.35 and 1.76 for predicting no change", "least_change_taken_as_resolved": "0.95 eV"}, "conduction offset": {"bar": "missed, with a mean error in a change of 0.70 eV, against a bar of 0.35 and 1.42 for predicting no change", "least_change_taken_as_resolved": "0.95 eV"}}}, "known_limit": "Our DFT code often warns that a k-mesh, which is shifted off Γ, lacks the crystal's symmetry. For 107 bulk crystals with that warning, the HSE06 gaps were within 0.1 eV of VASP's. Its effect on the slabs is untested.", "warnings": ["Nothing tests how far the two crystals would react in time, or whether this interface could be grown. Other faces, endings or oxygen contents can give very different values."], "caution": "Some of these results are doubtful; see the notes after them.", "substrate": {"formula": "Ar", "space_group": "Fm-3m", "lattice_lengths_A": [5.176, 5.176, 5.176], "face": "(110)", "cells_in_the_ending": 1, "outer_planes_before_relaxing": "Ar, Ar at 1.8 Å", "hse06_gap_eV": 10.41, "r2scan_rvv10_gap_without_spin_orbit_coupling_eV": 9.53, "spin_orbit_coupling_included": false, "bare_ionisation_energy_eV": 10.9, "bare_electron_affinity_eV": 0.49}, "film": {"formula": "Ag2BaGeS4", "space_group": "I-42m", "lattice_lengths_A": [6.813, 6.813, 8.001], "face": "(110)", "cells_in_the_ending": 1, "outer_planes_before_relaxing": "Ag, S at 0.6 Å, BaGeS₂ at 2.4 Å (the cut goes through a plane of Ag₂, and leaves it partly filled, with Ag)", "on_the_relaxed_bare_face": "each element's outermost atom lies at a depth of 0.0 Å for S, 0.2 Å for Ag, 1.9 Å for Ge and 2.1 Å for Ba", "note": "The lattice lengths are the unstrained crystal's, and the bare levels the strained film's.", "hse06_gap_eV": 1.63, "r2scan_rvv10_gap_without_spin_orbit_coupling_eV": 0.98, "spin_orbit_coupling_included": true, "bare_ionisation_energy_eV": 4.93, "bare_electron_affinity_eV": 3.31}, "fit": "2 cells of Ag₂BaGeS₄(110) on 4 of Ar(110), with [1-11] along [1-1-2], in 75.8 Å² and 120 atoms; the film is strained by +1.4% and −3.1% in the plane and +0.9% along its normal", "values": {"valence_offset_eV": 6.42, "conduction_offset_eV": -2.36, "work_of_separation_J_per_m2": 0.16, "shortest_distance_across_A": 3.22, "interface_dipole_eV": 0.46, "alignment": "straddling (type I), with the lower conduction edge in Ag₂BaGeS₄ and the higher valence edge in Ag₂BaGeS₄"}, "standard_errors": {}, "definitions": {"valence_offset_eV": "The film's valence edge less the substrate's.", "conduction_offset_eV": "The film's conduction edge less the substrate's.", "work_of_separation_J_per_m2": "The energy to part the interface into two relaxed slabs, with the film still strained.", "shortest_distance_across_A": "The shortest distance between an atom of the substrate and one of the film.", "interface_dipole_eV": "How far joining raises the film's levels against the substrate's, from where a common vacuum level puts them."}, "search": ["the learned potential PET-MAD, with D3's dispersion, relaxed 32 placings, and has a work of separation of 0.13 J/m² for this one", "Ag₂BaGeS₄ ends, before relaxing and in one cell of its face, in Ag, S at 0.6 Å, BaGeS₂ at 2.4 Å (the cut goes through a plane of Ag₂, and leaves it partly filled, with Ag)"], "other_endings": [], "bonding": "shortest distance across 3.22 Å (Ag–Ar, the film's atom first); contacts within 1.17 times their covalent radii and 0.7 Å of both atoms' shortest: Ba–Ar 2.6 per nm² at 3.43–3.65 Å", "structure": {"cell_A": [[3.66, 5.176, 0.0], [-10.981, 5.176, 0.0], [0.0, 0.0, 57.6]], "symbols": "Ar Ar Ar Ar Ar Ar Ar Ar Ar Ar Ar Ar Ar Ar Ar Ar Ar Ar Ar Ar Ar Ar Ar Ar Ar Ar Ar Ar Ar Ar Ar Ar Ar Ar Ar Ar Ar Ar Ar Ar Ag S Ba Ge S S S Ag Ag S Ba Ge S S S Ag Ag S Ba Ge S S S Ag Ag S Ba Ge S S S Ag Ag S Ba Ge S S S Ag Ag S Ba Ge S S S Ag Ag S Ba Ge S S S Ag Ag S Ba Ge S S S Ag Ag S Ba Ge S S S Ag Ag S Ba Ge S S S Ag", "substrate_atoms": 40, "positions_from_the_learned_potential_A": [[-5.51, 7.76, 7.29], [-7.33, 5.17, 9.22], [-5.5, 7.76, 11.13], [-7.32, 5.18, 13.13], [-5.49, 7.76, 14.96], [-7.32, 5.18, 16.79], [-5.49, 7.76, 18.62], [-7.45, 5.24, 20.46], [-5.51, 7.75, 22.39], [-6.29, 4.31, 23.68], [-1.85, 7.76, 7.29], [-3.67, 5.17, 9.22], [-1.84, 7.76, 11.13], [-3.66, 5.18, 13.13], [-1.83, 7.76, 14.96], [-3.66, 5.18, 16.79], [-1.83, 7.76, 18.62], [-3.45, 5.35, 20.67], [-4.14, 2.06, 21.86], [-2.37, 4.55, 24.13], [1.81, 2.59, 7.29], [3.65, 5.17, 9.22], [1.82, 2.58, 11.13], [0.0, 0.0, 13.13], [-9.15, 7.76, 14.96], [0.0, 0.0, 16.79], [-9.15, 7.76, 18.62], [3.48, 5.14, 20.67], [-8.75, 7.18, 23.88], [-6.21, 9.41, 25.51], [-1.85, 2.59, 7.29], [-0.01, 5.17, 9.22], [-1.84, 2.58, 11.13], [-0.0, 5.18, 13.13], [-1.83, 2.59, 14.96], [-0.0, 5.18, 16.79], [-1.83, 2.59, 18.62], [0.05, 3.71, 21.56], [-1.46, 0.82, 23.93], [-0.82, 7.22, 25.65], [-1.11, 2.41, 50.13], [0.92, 3.6, 50.31], [-9.66, 6.04, 48.25], [0.4, 4.67, 48.45], [-1.87, 1.23, 48.22], [-1.64, 5.49, 48.45], [0.72, 3.51, 46.55], [-7.66, 8.2, 45.98], [-1.47, 2.56, 45.87], [-3.89, 2.21, 45.32], [0.5, 4.76, 43.51], [-9.61, 6.04, 43.51], [-2.64, 5.11, 43.51], [-0.68, 1.66, 43.51], [-3.86, 2.25, 41.66], [-1.37, 2.16, 41.05], [-7.77, 8.62, 41.1], [0.71, 3.54, 40.49], [-9.57, 6.05, 38.65], [0.46, 4.75, 38.65], [-1.72, 1.23, 38.65], [-1.59, 5.54, 38.65], [0.71, 3.54, 36.8], [-7.78, 8.63, 36.19], [-1.36, 2.15, 36.24], [-3.86, 2.25, 35.63], [0.5, 4.76, 33.79], [-9.61, 6.04, 33.79], [-2.64, 5.11, 33.79], [-0.68, 1.66, 33.79], [-3.89, 2.21, 31.97], [-1.47, 2.54, 31.4], [-7.67, 8.2, 31.32], [0.72, 3.51, 30.75], [-9.68, 6.05, 29.05], [0.39, 4.67, 28.85], [-1.88, 1.23, 29.03], [-1.65, 5.48, 28.86], [0.91, 3.58, 27.0], [-1.16, 2.39, 27.07], [-6.6, 4.99, 50.13], [-4.57, 6.19, 50.31], [-4.17, 3.45, 48.25], [-5.09, 7.26, 48.45], [-7.36, 3.81, 48.22], [-7.13, 8.08, 48.45], [-4.77, 6.1, 46.55], [-2.17, 5.61, 45.98], [-6.96, 5.15, 45.87], [-9.38, 4.8, 45.32], [-4.99, 7.35, 43.51], [-4.12, 3.46, 43.51], [-8.13, 7.7, 43.51], [-6.17, 4.25, 43.51], [-9.35, 4.84, 41.66], [-6.86, 4.74, 41.05], [-2.28, 6.04, 41.1], [-4.78, 6.13, 40.49], [-4.08, 3.46, 38.65], [-5.03, 7.34, 38.65], [-7.21, 3.82, 38.65], [-7.08, 8.13, 38.65], [-4.78, 6.13, 36.8], [-2.29, 6.04, 36.19], [-6.86, 4.74, 36.24], [-9.36, 4.83, 35.63], [-4.99, 7.35, 33.79], [-4.12, 3.46, 33.79], [-8.13, 7.7, 33.79], [-6.17, 4.25, 33.79], [-9.38, 4.8, 31.97], [-6.96, 5.13, 31.4], [-2.17, 5.61, 31.32], [-4.77, 6.11, 30.75], [-4.19, 3.46, 29.05], [-5.1, 7.27, 28.85], [-7.37, 3.82, 29.04], [-7.14, 8.07, 28.86], [-4.59, 6.18, 27.0], [-6.67, 5.01, 27.1]], "relaxed_positions_A": [[-5.51, 7.76, 7.29], [-7.33, 5.17, 9.22], [-5.5, 7.76, 11.13], [-7.32, 5.18, 13.13], [-5.49, 7.76, 14.96], [-7.32, 5.18, 16.79], [-5.49, 7.76, 18.62], [-7.34, 5.22, 20.52], [-5.39, 7.78, 22.48], [-6.33, 4.41, 23.89], [-1.85, 7.76, 7.29], [-3.67, 5.17, 9.22], [-1.84, 7.76, 11.13], [-3.66, 5.18, 13.13], [-1.83, 7.76, 14.96], [-3.66, 5.18, 16.79], [-1.83, 7.76, 18.62], [-3.53, 5.23, 20.62], [-4.24, 2.02, 22.04], [-2.34, 4.66, 24.27], [1.81, 2.59, 7.29], [3.65, 5.17, 9.22], [1.82, 2.58, 11.13], [0.0, 0.0, 13.13], [-9.15, 7.76, 14.96], [0.0, 0.0, 16.79], [-9.15, 7.76, 18.62], [3.51, 5.18, 20.72], [-8.65, 7.34, 23.85], [-6.06, 9.67, 25.64], [-1.85, 2.59, 7.29], [-0.01, 5.17, 9.22], [-1.84, 2.58, 11.13], [0.0, 5.18, 13.13], [-1.83, 2.59, 14.96], [0.0, 5.18, 16.79], [-1.83, 2.59, 18.62], [-0.05, 3.65, 21.65], [-1.43, 0.94, 24.11], [-0.74, 7.35, 25.79], [-1.12, 2.39, 50.06], [0.91, 3.58, 50.24], [-9.67, 6.02, 48.18], [0.39, 4.65, 48.39], [-1.88, 1.21, 48.16], [-1.65, 5.47, 48.38], [0.71, 3.49, 46.48], [-7.67, 8.18, 45.92], [-1.48, 2.54, 45.81], [-3.9, 2.19, 45.26], [0.49, 4.74, 43.44], [-9.62, 6.02, 43.44], [-2.65, 5.09, 43.44], [-0.69, 1.64, 43.44], [-3.87, 2.23, 41.6], [-1.38, 2.13, 40.99], [-7.78, 8.6, 41.04], [0.7, 3.52, 40.42], [-9.58, 6.03, 38.58], [0.45, 4.73, 38.58], [-1.73, 1.21, 38.58], [-1.6, 5.52, 38.58], [0.7, 3.52, 36.74], [-7.79, 8.61, 36.13], [-1.37, 2.13, 36.18], [-3.87, 2.23, 35.56], [0.49, 4.74, 33.72], [-9.62, 6.02, 33.72], [-2.65, 5.09, 33.72], [-0.69, 1.64, 33.72], [-3.88, 2.19, 31.91], [-1.46, 2.55, 31.35], [-7.66, 8.19, 31.24], [0.71, 3.49, 30.65], [-9.72, 5.98, 28.97], [0.37, 4.63, 28.74], [-1.92, 1.2, 28.95], [-1.68, 5.41, 28.78], [0.89, 3.58, 26.87], [-1.14, 2.36, 27.01], [-6.61, 4.97, 50.06], [-4.58, 6.17, 50.24], [-4.18, 3.43, 48.18], [-5.1, 7.24, 48.39], [-7.37, 3.79, 48.16], [-7.14, 8.06, 48.38], [-4.78, 6.08, 46.48], [-2.18, 5.59, 45.92], [-6.97, 5.13, 45.81], [-9.39, 4.78, 45.26], [-5.0, 7.33, 43.44], [-4.13, 3.44, 43.44], [-8.14, 7.68, 43.44], [-6.18, 4.23, 43.44], [-9.36, 4.82, 41.6], [-6.87, 4.72, 40.99], [-2.29, 6.02, 41.04], [-4.79, 6.11, 40.42], [-4.09, 3.44, 38.58], [-5.04, 7.32, 38.58], [-7.22, 3.8, 38.58], [-7.09, 8.11, 38.58], [-4.79, 6.11, 36.74], [-2.29, 6.02, 36.13], [-6.87, 4.72, 36.18], [-9.36, 4.81, 35.56], [-5.0, 7.33, 33.72], [-4.13, 3.44, 33.72], [-8.14, 7.68, 33.72], [-6.18, 4.23, 33.72], [-9.38, 4.78, 31.9], [-6.96, 5.15, 31.35], [-2.17, 5.6, 31.24], [-4.78, 6.08, 30.65], [-4.23, 3.39, 28.99], [-5.11, 7.22, 28.75], [-7.4, 3.8, 28.97], [-7.17, 8.0, 28.78], [-4.58, 6.17, 26.88], [-6.62, 4.97, 27.05]], "largest_force_eV_per_A": 0.05}, "notes_on_the_results": {"warnings": ["Ag₂BaGeS₄'s bare levels, and so the dipole, are those of its partly filled plane, and may be far from a real surface's. So may the line-up, where the crystals hardly bond.", "The joined cell has rearranged, moving an atom of Ar in Ar by 2.8 Å, and another search could end elsewhere."]}, "run_times": ["structure search with the learned potential PET-MAD and D3 (120 atoms): 210 s on 16 vCPUs (AMD EPYC).", "r²SCAN+rVV10 potentials and edges of a bulk crystal in our DFT code, 2 runs (1 to 8 atoms): 5 to 9 s each on 16 vCPUs (AMD EPYC, Intel Xeon).", "HSE06 band edges of a bulk crystal in our DFT code, 2 runs (1 to 8 atoms): 5 to 12 s each on 16 vCPUs (AMD EPYC).", "r²SCAN+rVV10 relaxation of a slab in our DFT code, 3 runs (40 to 120 atoms): 29 to 671 s each on 16 vCPUs (Intel Xeon).", "r²SCAN+rVV10 single point of a slab in our DFT code, 3 runs (40 to 120 atoms): 52 to 168 s each on 16 vCPUs (Intel Xeon)."]}